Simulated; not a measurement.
{"material": "amorphous Ge₃₇Ga₁₃S₃₇.₅Te₁₂.₅", "family": "chalcogenide glasses", "design": {"Ge": 37, "As": 0, "Sb": 0, "Si": 0, "Ga": 13, "chalcogens": {"S": 75, "Te": 25}}, "nominal_atomic_percent": {"Ge": 37, "Ga": 13, "S": 37.5, "Te": 12.5}, "method": "One small cell of this glass, which a learned potential quenched from the melt. r²SCAN-D3 in the DFT code relaxed the atoms without spin, in a cell whose volume the potential had set, and HSE06 was run on the result. A gap lies between a cell's highest filled and lowest empty levels at Γ. The gap without tail states leaves about four orbitals per hundred atoms out of each band. The formation energy is from the elements' crystals, with no correction. The quench is many orders of magnitude faster than any real melt's, and the glass has no hydrogen or pores, so a deposited film may be denser or lighter. This composition may crystallise or unmix when it is really melted. In tests r²SCAN-D3 lowered the potential's resting cells by 20 to 75 meV/atom, so the potential's structures are approximate.", "check_against_measurements": "None of these values has been checked against measurements.", "atoms_in_the_cell": {"Ga": 12, "Ge": 30, "S": 31, "Te": 10}, "shows_crystalline_order": false, "formation_energy_ev_per_atom": -0.253, "r2scan_gap_ev": 0.865, "r2scan_gap_without_tail_states_ev": 1.616, "hse06_gap_ev": 1.187, "hse06_gap_without_tail_states_ev": 1.992, "relaxation": {"converged": true, "steps": 23, "energy_change_ev": -2.476, "largest_force_left_ev_per_angstrom": 0.057}, "structure_from_the_learned_potential": {"cubic_cell_side_angstrom": 12.882, "positions_angstrom": {"Ga": [[11.724, 9.72, 11.348], [12.068, 10.831, 4.663], [7.517, 5.744, 0.43], [2.142, 7.112, 10.856], [3.222, 1.47, 1.932], [8.508, 8.914, 12.644], [6.48, 3.12, 2.503], [12.598, 7.156, 4.865], [4.386, 12.274, 9.159], [10.644, 12.112, 1.141], [3.92, 4.438, 8.855], [9.228, 2.886, 5.113]], "Ge": [[3.541, 4.115, 4.569], [6.769, 7.616, 9.526], [9.709, 5.758, 10.483], [0.585, 6.114, 1.003], [3.119, 8.594, 4.288], [4.429, 9.029, 7.688], [11.935, 0.531, 10.76], [2.176, 12.174, 2.554], [5.605, 1.798, 7.183], [10.537, 12.513, 3.55], [9.362, 3.073, 9.079], [5.628, 5.313, 5.497], [9.244, 7.412, 6.423], [9.096, 0.706, 7.942], [2.239, 10.995, 11.528], [8.812, 2.165, 12.274], [5.542, 2.715, 11.961], [1.635, 10.331, 0.938], [7.739, 1.114, 5.891], [1.005, 5.324, 7.484], [3.2, 11.833, 5.965], [12.163, 2.447, 7.299], [12.78, 3.413, 4.229], [1.591, 0.433, 10.923], [11.674, 10.092, 7.043], [2.33, 7.929, 1.378], [1.352, 3.273, 11.666], [11.099, 6.642, 1.803], [6.894, 12.324, 1.559], [8.455, 11.514, 9.323]], "S": [[3.578, 3.846, 11.036], [11.637, 7.654, 6.892], [1.714, 6.239, 5.46], [12.214, 10.429, 0.601], [5.599, 4.5, 0.934], [2.406, 9.626, 6.42], [5.301, 11.238, 7.304], [0.896, 12.421, 4.392], [10.853, 2.067, 3.672], [7.385, 5.777, 11.026], [8.672, 11.253, 0.351], [0.465, 5.706, 11.599], [4.35, 10.803, 10.875], [5.86, 1.101, 9.364], [10.426, 7.922, 11.858], [11.054, 1.178, 12.817], [10.234, 3.897, 6.965], [10.719, 11.425, 10.148], [11.156, 0.34, 7.057], [7.986, 1.593, 1.605], [7.092, 9.433, 10.975], [11.389, 5.425, 3.92], [3.658, 7.518, 12.455], [11.647, 2.623, 9.716], [4.772, 2.091, 3.64], [7.648, 7.717, 1.438], [2.268, 0.198, 8.778], [12.763, 8.935, 3.514], [4.334, 0.985, 0.01], [9.018, 7.339, 8.765], [2.884, 6.475, 8.717]], "Te": [[1.43, 3.521, 1.626], [2.772, 2.993, 6.94], [6.376, 4.409, 7.896], [7.815, 4.842, 4.018], [9.81, 4.477, 0.618], [8.001, 11.892, 4.181], [5.63, 7.955, 5.405], [4.339, 11.013, 3.549], [8.998, 10.165, 6.95], [0.952, 9.307, 9.863]]}}, "structure_relaxed_by_dft": {"cubic_cell_side_angstrom": 12.882, "positions_angstrom": {"Ga": [[11.883, 9.945, 11.534], [12.311, 10.719, 4.678], [7.152, 6.128, 0.142], [1.953, 7.067, 10.816], [3.33, 1.403, 1.866], [8.592, 9.36, 12.57], [6.309, 3.243, 2.319], [12.668, 7.092, 4.704], [4.794, 12.055, 9.555], [10.786, 12.447, 1.216], [3.573, 4.215, 8.781], [8.807, 2.771, 5.15]], "Ge": [[2.916, 4.105, 4.597], [7.259, 7.907, 9.105], [9.33, 5.351, 10.403], [0.511, 6.095, 0.841], [3.194, 8.691, 4.482], [4.287, 8.816, 7.922], [12.17, 0.911, 10.696], [2.438, 12.034, 2.596], [5.331, 1.415, 7.272], [10.655, 12.551, 3.703], [9.108, 2.904, 9.031], [5.241, 5.125, 5.455], [9.695, 7.209, 6.61], [8.895, 0.546, 7.95], [2.716, 10.873, 11.977], [8.75, 2.251, 12.304], [5.467, 3.036, 11.716], [1.748, 10.06, 1.212], [7.489, 0.904, 5.945], [0.793, 5.319, 7.34], [3.283, 11.731, 6.334], [11.76, 2.49, 7.031], [12.582, 3.214, 4.267], [2.498, 0.459, 11.609], [12.033, 10.094, 7.099], [2.59, 7.531, 1.398], [1.262, 2.711, 11.709], [11.052, 6.581, 1.839], [6.861, 12.373, 1.605], [9.037, 11.157, 9.053]], "S": [[3.32, 3.8, 11.014], [12.043, 7.665, 6.836], [1.821, 6.222, 5.376], [12.656, 11.24, 0.381], [5.411, 4.665, 0.787], [2.32, 9.496, 6.597], [5.294, 10.972, 7.533], [0.901, 12.46, 4.145], [10.593, 2.105, 3.702], [7.049, 6.034, 10.708], [8.758, 11.585, 0.341], [0.185, 5.868, 11.532], [4.789, 10.579, 11.261], [6.287, 0.887, 9.371], [10.541, 8.305, 12.229], [11.035, 1.514, 12.722], [9.731, 3.906, 6.952], [10.876, 11.574, 10.249], [11.006, 0.323, 6.976], [7.861, 1.686, 1.557], [7.662, 9.918, 10.418], [11.393, 5.304, 3.98], [3.617, 7.369, 12.265], [11.459, 2.834, 9.417], [4.809, 2.031, 3.488], [7.123, 8.215, 0.943], [2.822, 0.318, 9.386], [12.49, 8.788, 3.265], [4.547, 1.084, 12.769], [9.52, 7.298, 8.948], [2.59, 6.313, 8.65]], "Te": [[1.314, 3.239, 1.482], [2.258, 2.841, 6.979], [6.054, 4.128, 7.785], [7.534, 4.84, 4.009], [9.365, 4.727, 0.536], [8.031, 11.935, 4.117], [5.581, 7.78, 5.635], [4.542, 11.12, 3.926], [9.285, 9.953, 6.708], [1.204, 9.585, 10.144]]}}, "run_times": ["a learned potential's quench at 0.5 K/ps in LAMMPS, 4 melts to a run, 4 runs (400 atoms): 5,882 to 5,922 s each on 4 vCPUs (Intel Xeon).", "a learned potential's quench of 6 small cells in LAMMPS (80 atoms): 228 s on 4 vCPUs (Intel Xeon).", "r²SCAN-D3 relaxation, 6 runs (78 to 83 atoms): 117 to 250 s each on 16 vCPUs (AMD EPYC, Intel Xeon).", "r²SCAN-D3 single point, 6 runs (78 to 83 atoms): 11 to 14 s each on 16 vCPUs (AMD EPYC).", "HSE06 single point, 6 runs (78 to 83 atoms): 21 to 36 s each on 16 vCPUs (AMD EPYC)."]}